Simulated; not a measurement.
{"material": "Fm-3m CaTe(100) on Pca2₁ ZrO₂(100)", "family": "junctions of semiconductors and insulators", "design": {"substrate": "ZrO2 Pca2_1", "film": "CaTe", "fit": 1}, "method": "One abrupt interface between two stoichiometric slabs in vacuum, at 0 K, with the film strained to the substrate. Indices are on the axes of each space group's standard setting. Each crystal was relaxed beforehand in r²SCAN+rVV10 in VASP. The learned potential PET-MAD ranked its faces and endings, and with D3 chose the arrangement, and but for magnetic metals and some other magnets set the film's thinning and inner displacements and each slab's far face, which DFT holds as they are. r²SCAN+rVV10 in our DFT code (PAW, 480 eV, dipole correction) relaxed up to 6 Å on each side of the interface, and the same atoms of each slab alone, for up to three pairs of endings. The values are those of the pair with the highest work of separation less the cost of its two cuts, which is the potential's less what the bare slabs gain in DFT. Band edges are those of the unstrained bulk crystals in HSE06, plus any spin–orbit shift from r²SCAN in VASP, lined up by the atoms' potentials in each slab's middle, and followed to the interface along any field there.", "check_against_measurements": {"summary": "The valence offsets were compared with published measurements on 103 pairs, whatever face was measured, and the conduction offsets on 40, many of them derived from measured gaps. They were 0.91 and 0.93 eV off (root mean square). Half of the valence offsets were within 0.38 eV, but 19 missed by over 1 eV, and the worst by 3.9 eV. Sorted afterwards, those with a face that is said to be made neutral by a partly filled plane, or with a warning of a field, did no better than predicting no change, and those with a gap of over 6 eV were about 1.2 eV off. The work and the dipole are unchecked. About a fifth of the library was added after this comparison: most of its magnets, ordered alloys and semimetals, every crystal of over 24 atoms, and those with Pr, Nd or a noble gas.", "properties": {"valence offset": {"bar": "missed, with a mean error in a change of 0.92 eV, against a bar of 0.35 and 1.76 for predicting no change", "least_change_taken_as_resolved": "0.95 eV"}, "conduction offset": {"bar": "missed, with a mean error in a change of 0.70 eV, against a bar of 0.35 and 1.42 for predicting no change", "least_change_taken_as_resolved": "0.95 eV"}}}, "known_limit": "Our DFT code often warns that a k-mesh, which is shifted off Γ, lacks the crystal's symmetry. For 107 bulk crystals with that warning, the HSE06 gaps were within 0.1 eV of VASP's. Its effect on the slabs is untested.", "warnings": ["Nothing tests how far the two crystals would react in time, or whether this interface could be grown. Other faces, endings or oxygen contents can give very different values."], "caution": "Some of these results are doubtful; see the notes after them.", "substrate": {"formula": "ZrO2", "space_group": "Pca2_1", "lattice_lengths_A": [5.272, 5.064, 5.085], "face": "(100)", "cells_in_the_ending": 1, "outer_planes_before_relaxing": "O, O at 0.5 Å, Zr at 1.1 Å, Zr at 1.4 Å (the cut goes through a plane of O₂, and leaves it partly filled, with O)", "on_the_relaxed_bare_face": "each element's outermost atom lies at a depth of 0.0 Å for O and 0.9 Å for Zr", "hse06_gap_eV": 5.5, "r2scan_rvv10_gap_without_spin_orbit_coupling_eV": 4.39, "spin_orbit_coupling_included": true, "bare_ionisation_energy_eV": 8.55, "bare_electron_affinity_eV": 3.04}, "film": {"formula": "CaTe", "space_group": "Fm-3m", "lattice_lengths_A": [6.36, 6.36, 6.36], "face": "(100)", "cells_in_the_ending": 1, "outer_planes_before_relaxing": "CaTe, CaTe at 3.2 Å", "on_the_relaxed_bare_face": "each element's outermost atom lies at a depth of 0.0 Å for Te and 0.2 Å for Ca", "note": "The lattice lengths are the unstrained crystal's, and the bare levels the strained film's.", "hse06_gap_eV": 2.02, "r2scan_rvv10_gap_without_spin_orbit_coupling_eV": 1.9, "spin_orbit_coupling_included": true, "bare_ionisation_energy_eV": 4.68, "bare_electron_affinity_eV": 2.66}, "fit": "5 cells of CaTe(100) on 4 of ZrO₂(100), with [031] along [010], in 103.0 Å² and 228 atoms; the film is strained by +1.1% and +0.7% in the plane and −0.1% along its normal", "values": {"valence_offset_eV": 3.43, "conduction_offset_eV": -0.05, "work_of_separation_J_per_m2": 0.63, "shortest_distance_across_A": 2.33, "interface_dipole_eV": -0.43, "alignment": "between types I and II, as the two conduction edges are nearly level"}, "standard_errors": {}, "definitions": {"valence_offset_eV": "The film's valence edge less the substrate's.", "conduction_offset_eV": "The film's conduction edge less the substrate's.", "work_of_separation_J_per_m2": "The energy to part the interface into two relaxed slabs, with the film still strained.", "shortest_distance_across_A": "The shortest distance between an atom of the substrate and one of the film.", "interface_dipole_eV": "How far joining raises the film's levels against the substrate's, from where a common vacuum level puts them."}, "search": ["the learned potential PET-MAD, with D3's dispersion, relaxed 32 placings, and has a work of separation of 0.76 J/m² for this one", "ZrO₂ ends, before relaxing and in one cell of its face, in O, O at 0.5 Å, Zr at 1.1 Å, Zr at 1.4 Å (the cut goes through a plane of O₂, and leaves it partly filled, with O)", "CaTe ends, before relaxing and in one cell of its face, in CaTe, CaTe at 3.2 Å"], "other_endings": [], "bonding": "shortest distance across 2.33 Å (Ca–O, the film's atom first); contacts within 1.17 times their covalent radii and 0.7 Å of both atoms' shortest: Ca–O 4.9 per nm² at 2.33–2.40 Å, Te–Zr 4.9 per nm² at 3.03–3.66 Å", "structure": {"cell_A": [[10.128, 0.0, 0.0], [0.0, 10.171, 0.0], [0.0, 0.0, 50.4]], "symbols": "O O Zr Zr O O O O Zr Zr O O O O Zr Zr O O O O Zr Zr O O O O Zr Zr O O O O Zr Zr O O O O Zr Zr O O O O Zr Zr O O O O Zr Zr O O O O Zr Zr O O O O Zr Zr O O O O Zr Zr O O O O Zr Zr O O O O Zr Zr O O O O Zr Zr O O O O Zr Zr O O O O Zr Zr O O O O Zr Zr O O O O Zr Zr O O O O Zr Zr O O O O Zr Zr O O O O Zr Zr O O O O Zr Zr O O O O Zr Zr O O O O Zr Zr O O O O Zr Zr O O O O Zr Zr O O O O Zr Zr O O Ca Te Ca Te Ca Te Ca Te Ca Te Ca Te Ca Te Ca Te Ca Te Ca Te Ca Te Ca Te Ca Te Ca Te Ca Te Ca Te Ca Te Ca Te Ca Te Ca Te Ca Te Ca Te Ca Te Ca Te Ca Te Ca Te Ca Te Ca Te Ca Te Ca Te", "substrate_atoms": 168, "positions_from_the_learned_potential_A": [[5.09, 3.84, 7.14], [2.51, 1.14, 7.32], [1.22, 2.55, 8.09], [3.83, 10.12, 8.24], [2.74, 3.48, 8.94], [0.1, 1.27, 9.2], [0.11, 3.8, 9.74], [2.77, 0.86, 10.06], [3.85, 2.54, 10.68], [1.19, 10.15, 10.97], [2.21, 3.31, 11.57], [4.89, 1.26, 11.99], [4.88, 3.8, 12.31], [2.17, 0.71, 12.78], [1.18, 2.55, 13.31], [3.88, 0.01, 13.64], [2.89, 3.25, 14.17], [0.19, 1.27, 14.7], [0.19, 3.81, 14.89], [2.89, 0.71, 15.41], [3.88, 2.55, 15.95], [1.18, 0.01, 16.27], [2.17, 3.25, 16.81], [4.87, 1.27, 17.34], [4.87, 3.81, 17.52], [2.17, 0.71, 18.05], [1.18, 2.55, 18.59], [3.88, 0.01, 18.91], [2.89, 3.25, 19.45], [0.16, 1.28, 19.94], [0.17, 3.82, 20.28], [2.84, 0.81, 20.66], [3.8, 2.55, 21.25], [1.15, 0.07, 21.49], [2.22, 3.37, 22.24], [4.87, 1.31, 22.52], [4.88, 3.83, 23.28], [2.15, 0.97, 23.3], [1.11, 2.49, 24.05], [3.71, 10.05, 23.88], [2.31, 3.81, 25.05], [9.67, 1.4, 25.04], [5.09, 8.92, 7.14], [2.51, 6.23, 7.32], [1.22, 7.64, 8.09], [3.83, 5.04, 8.24], [2.74, 8.57, 8.94], [0.1, 6.35, 9.2], [0.11, 8.89, 9.74], [2.77, 5.95, 10.06], [3.85, 7.63, 10.68], [1.19, 5.06, 10.97], [2.21, 8.4, 11.57], [4.89, 6.35, 11.99], [4.88, 8.89, 12.31], [2.17, 5.79, 12.78], [1.18, 7.64, 13.31], [3.88, 5.09, 13.64], [2.89, 8.34, 14.17], [0.19, 6.36, 14.7], [0.19, 8.9, 14.89], [2.89, 5.79, 15.41], [3.88, 7.64, 15.95], [1.18, 5.09, 16.27], [2.17, 8.34, 16.81], [4.87, 6.36, 17.34], [4.87, 8.9, 17.52], [2.17, 5.79, 18.05], [1.18, 7.64, 18.59], [3.88, 5.09, 18.91], [2.89, 8.34, 19.45], [0.18, 6.34, 19.94], [0.21, 8.9, 20.2], [2.85, 5.84, 20.7], [3.92, 7.58, 21.23], [1.22, 5.06, 21.57], [2.43, 8.64, 22.17], [5.02, 6.32, 22.54], [5.01, 8.85, 22.88], [2.46, 6.04, 23.35], [1.3, 7.62, 23.83], [3.89, 5.17, 24.42], [2.51, 8.8, 24.89], [0.01, 6.82, 25.11], [0.03, 3.84, 7.14], [7.57, 1.14, 7.32], [6.28, 2.55, 8.09], [8.89, 10.12, 8.24], [7.8, 3.48, 8.94], [5.16, 1.27, 9.2], [5.18, 3.8, 9.74], [7.83, 0.86, 10.06], [8.92, 2.54, 10.68], [6.25, 10.15, 10.97], [7.27, 3.31, 11.57], [9.95, 1.26, 11.99], [9.94, 3.8, 12.31], [7.24, 0.71, 12.78], [6.24, 2.55, 13.31], [8.95, 0.01, 13.64], [7.95, 3.25, 14.17], [5.26, 1.27, 14.7], [5.26, 3.81, 14.89], [7.95, 0.71, 15.41], [8.95, 2.55, 15.95], [6.24, 0.01, 16.27], [7.24, 3.25, 16.81], [9.93, 1.27, 17.34], [9.93, 3.81, 17.52], [7.24, 0.71, 18.05], [6.24, 2.55, 18.59], [8.95, 0.01, 18.91], [7.95, 3.25, 19.45], [5.24, 1.27, 19.95], [5.21, 3.81, 20.3], [7.91, 0.78, 20.68], [8.86, 2.57, 21.25], [6.22, 0.05, 21.5], [7.21, 3.28, 22.2], [9.93, 1.32, 22.49], [9.98, 3.89, 23.15], [7.18, 0.84, 23.35], [6.17, 2.45, 24.11], [8.82, 10.13, 23.95], [7.71, 3.51, 24.86], [4.88, 0.82, 25.12], [0.03, 8.92, 7.14], [7.57, 6.23, 7.32], [6.28, 7.64, 8.09], [8.89, 5.04, 8.24], [7.8, 8.57, 8.94], [5.16, 6.35, 9.2], [5.18, 8.89, 9.74], [7.83, 5.95, 10.06], [8.92, 7.63, 10.68], [6.25, 5.06, 10.97], [7.27, 8.4, 11.57], [9.95, 6.35, 11.99], [9.94, 8.89, 12.31], [7.24, 5.79, 12.78], [6.24, 7.64, 13.31], [8.95, 5.09, 13.64], [7.95, 8.34, 14.17], [5.26, 6.36, 14.7], [5.26, 8.9, 14.89], [7.95, 5.79, 15.41], [8.95, 7.64, 15.95], [6.24, 5.09, 16.27], [7.24, 8.34, 16.81], [9.93, 6.36, 17.34], [9.93, 8.9, 17.52], [7.24, 5.79, 18.05], [6.24, 7.64, 18.59], [8.95, 5.09, 18.91], [7.95, 8.34, 19.45], [5.25, 6.34, 19.95], [5.25, 8.9, 20.21], [7.93, 5.81, 20.71], [8.99, 7.6, 21.21], [6.3, 5.04, 21.58], [7.41, 8.52, 22.09], [10.1, 6.36, 22.53], [10.08, 8.93, 22.85], [7.49, 5.92, 23.33], [6.41, 7.58, 23.82], [8.98, 5.17, 24.36], [7.88, 8.53, 24.7], [5.37, 6.43, 25.16], [1.22, 1.02, 43.1], [2.24, 4.07, 43.26], [2.24, 4.08, 40.07], [1.22, 1.03, 40.02], [1.22, 1.03, 36.87], [2.23, 4.08, 36.87], [2.23, 4.08, 33.7], [1.22, 1.03, 33.7], [1.23, 1.0, 30.51], [2.24, 4.04, 30.58], [2.18, 3.94, 27.38], [1.4, 0.94, 27.43], [3.25, 7.12, 43.1], [4.26, 0.0, 43.26], [4.27, 0.01, 40.07], [3.25, 7.13, 40.02], [3.24, 7.13, 36.87], [4.26, 0.01, 36.87], [4.26, 0.01, 33.7], [3.24, 7.13, 33.7], [3.22, 7.1, 30.5], [4.27, 0.02, 30.54], [4.41, 0.15, 27.3], [3.1, 6.94, 27.41], [7.3, 9.16, 43.1], [8.31, 2.04, 43.26], [8.32, 2.05, 40.07], [7.3, 9.16, 40.02], [7.3, 9.16, 36.87], [8.31, 2.04, 36.87], [8.31, 2.04, 33.7], [7.3, 9.16, 33.7], [7.31, 9.21, 30.57], [8.32, 2.07, 30.5], [8.5, 2.1, 26.95], [7.34, 9.32, 27.55], [9.33, 5.09, 43.1], [0.21, 8.14, 43.26], [0.22, 8.15, 40.07], [9.33, 5.1, 40.02], [9.32, 5.09, 36.87], [0.21, 8.15, 36.87], [0.21, 8.15, 33.7], [9.32, 5.09, 33.7], [9.31, 5.07, 30.55], [0.2, 8.11, 30.53], [0.15, 7.97, 27.23], [9.21, 5.02, 27.42], [5.28, 3.06, 43.1], [6.29, 6.1, 43.26], [6.29, 6.11, 40.07], [5.28, 3.06, 40.02], [5.27, 3.06, 36.87], [6.28, 6.11, 36.87], [6.28, 6.11, 33.7], [5.27, 3.06, 33.7], [5.3, 3.07, 30.45], [6.27, 6.12, 30.55], [6.13, 6.3, 27.35], [5.29, 3.28, 27.11]], "relaxed_positions_A": [[5.09, 3.84, 7.14], [2.51, 1.14, 7.32], [1.22, 2.55, 8.09], [3.83, 10.12, 8.24], [2.74, 3.48, 8.94], [0.1, 1.27, 9.2], [0.11, 3.8, 9.74], [2.77, 0.86, 10.06], [3.85, 2.54, 10.68], [1.19, 10.15, 10.97], [2.21, 3.31, 11.57], [4.89, 1.26, 11.99], [4.88, 3.8, 12.31], [2.17, 0.71, 12.78], [1.18, 2.55, 13.31], [3.88, 0.01, 13.64], [2.89, 3.25, 14.17], [0.19, 1.27, 14.7], [0.19, 3.81, 14.89], [2.89, 0.71, 15.41], [3.88, 2.55, 15.95], [1.18, 0.01, 16.27], [2.17, 3.25, 16.81], [4.87, 1.27, 17.34], [4.87, 3.81, 17.52], [2.17, 0.71, 18.05], [1.18, 2.55, 18.59], [3.88, 0.01, 18.91], [2.89, 3.25, 19.45], [0.18, 1.27, 19.92], [0.17, 3.82, 20.27], [2.86, 0.79, 20.66], [3.82, 2.55, 21.26], [1.17, 0.06, 21.51], [2.21, 3.31, 22.22], [4.86, 1.3, 22.51], [4.87, 3.84, 23.29], [2.12, 0.92, 23.32], [1.06, 2.43, 24.09], [3.71, 10.03, 23.89], [2.28, 3.73, 25.07], [9.59, 1.37, 25.02], [5.09, 8.92, 7.14], [2.51, 6.23, 7.32], [1.22, 7.64, 8.09], [3.83, 5.04, 8.24], [2.74, 8.57, 8.94], [0.1, 6.35, 9.2], [0.11, 8.89, 9.74], [2.77, 5.95, 10.06], [3.85, 7.63, 10.68], [1.19, 5.06, 10.97], [2.21, 8.4, 11.57], [4.89, 6.35, 11.99], [4.88, 8.89, 12.31], [2.17, 5.79, 12.78], [1.18, 7.64, 13.31], [3.88, 5.09, 13.64], [2.89, 8.34, 14.17], [0.19, 6.36, 14.7], [0.19, 8.9, 14.89], [2.89, 5.79, 15.41], [3.88, 7.64, 15.95], [1.18, 5.09, 16.27], [2.17, 8.34, 16.81], [4.87, 6.36, 17.34], [4.87, 8.9, 17.52], [2.17, 5.79, 18.05], [1.18, 7.64, 18.59], [3.88, 5.09, 18.91], [2.89, 8.34, 19.45], [0.19, 6.34, 19.91], [0.2, 8.9, 20.2], [2.87, 5.83, 20.69], [3.95, 7.58, 21.24], [1.26, 5.02, 21.6], [2.44, 8.61, 22.16], [5.07, 6.35, 22.49], [5.03, 8.86, 22.85], [2.48, 5.96, 23.38], [1.33, 7.57, 23.86], [3.86, 5.11, 24.54], [2.61, 8.72, 24.86], [0.0, 6.8, 25.1], [0.03, 3.84, 7.14], [7.57, 1.14, 7.32], [6.28, 2.55, 8.09], [8.89, 10.12, 8.24], [7.8, 3.48, 8.94], [5.16, 1.27, 9.2], [5.18, 3.8, 9.74], [7.83, 0.86, 10.06], [8.92, 2.54, 10.68], [6.25, 10.15, 10.97], [7.27, 3.31, 11.57], [9.95, 1.26, 11.99], [9.94, 3.8, 12.31], [7.24, 0.71, 12.78], [6.24, 2.55, 13.31], [8.95, 0.01, 13.64], [7.95, 3.25, 14.17], [5.26, 1.27, 14.7], [5.26, 3.81, 14.89], [7.95, 0.71, 15.41], [8.95, 2.55, 15.95], [6.24, 0.01, 16.27], [7.24, 3.25, 16.81], [9.93, 1.27, 17.34], [9.93, 3.81, 17.52], [7.24, 0.71, 18.05], [6.24, 2.55, 18.59], [8.95, 0.01, 18.91], [7.95, 3.25, 19.45], [5.25, 1.28, 19.93], [5.21, 3.82, 20.27], [7.92, 0.78, 20.66], [8.87, 2.56, 21.26], [6.24, 0.06, 21.52], [7.21, 3.26, 22.15], [9.92, 1.29, 22.48], [9.99, 3.87, 23.16], [7.18, 0.84, 23.33], [6.15, 2.45, 24.13], [8.79, 10.08, 23.93], [7.69, 3.53, 24.8], [4.92, 0.79, 25.1], [0.03, 8.92, 7.14], [7.57, 6.23, 7.32], [6.28, 7.64, 8.09], [8.89, 5.04, 8.24], [7.8, 8.57, 8.94], [5.16, 6.35, 9.2], [5.18, 8.89, 9.74], [7.83, 5.95, 10.06], [8.92, 7.63, 10.68], [6.25, 5.06, 10.97], [7.27, 8.4, 11.57], [9.95, 6.35, 11.99], [9.94, 8.89, 12.31], [7.24, 5.79, 12.78], [6.24, 7.64, 13.31], [8.95, 5.09, 13.64], [7.95, 8.34, 14.17], [5.26, 6.36, 14.7], [5.26, 8.9, 14.89], [7.95, 5.79, 15.41], [8.95, 7.64, 15.95], [6.24, 5.09, 16.27], [7.24, 8.34, 16.81], [9.93, 6.36, 17.34], [9.93, 8.9, 17.52], [7.24, 5.79, 18.05], [6.24, 7.64, 18.59], [8.95, 5.09, 18.91], [7.95, 8.34, 19.45], [5.25, 6.34, 19.91], [5.26, 8.9, 20.19], [7.94, 5.82, 20.68], [9.01, 7.59, 21.24], [6.32, 5.03, 21.58], [7.46, 8.56, 22.1], [10.15, 6.36, 22.5], [10.11, 8.91, 22.86], [7.52, 5.94, 23.28], [6.39, 7.55, 23.83], [8.96, 5.14, 24.37], [7.87, 8.49, 24.7], [5.4, 6.38, 25.15], [1.22, 0.94, 43.09], [2.23, 3.99, 43.25], [2.24, 4.0, 40.05], [1.22, 0.95, 40.0], [1.21, 0.95, 36.86], [2.23, 4.0, 36.86], [2.23, 4.0, 33.68], [1.21, 0.95, 33.68], [1.22, 0.92, 30.5], [2.23, 3.96, 30.54], [2.12, 3.82, 27.41], [1.42, 0.81, 27.35], [3.25, 7.05, 43.09], [4.26, -0.08, 43.25], [4.26, -0.07, 40.05], [3.25, 7.05, 40.0], [3.24, 7.05, 36.86], [4.25, -0.07, 36.86], [4.25, -0.07, 33.68], [3.24, 7.05, 33.68], [3.21, 7.02, 30.5], [4.26, -0.05, 30.5], [4.46, 0.18, 27.31], [3.03, 6.77, 27.34], [7.3, 9.08, 43.09], [8.31, 1.96, 43.25], [8.31, 1.97, 40.05], [7.3, 9.09, 40.0], [7.29, 9.08, 36.86], [8.3, 1.96, 36.86], [8.3, 1.96, 33.68], [7.29, 9.08, 33.68], [7.3, 9.14, 30.59], [8.31, 2.0, 30.45], [8.54, 1.94, 27.07], [7.32, 9.23, 27.56], [9.32, 5.01, 43.09], [0.21, 8.06, 43.25], [0.21, 8.07, 40.05], [9.32, 5.02, 40.0], [9.32, 5.02, 36.86], [0.2, 8.07, 36.86], [0.2, 8.07, 33.68], [9.32, 5.02, 33.68], [9.3, 5.01, 30.57], [0.2, 8.04, 30.49], [0.09, 7.85, 27.26], [9.16, 4.91, 27.39], [5.27, 2.98, 43.09], [6.28, 6.03, 43.25], [6.29, 6.04, 40.05], [5.27, 2.98, 40.0], [5.26, 2.98, 36.86], [6.28, 6.03, 36.86], [6.28, 6.03, 33.68], [5.26, 2.98, 33.68], [5.29, 3.0, 30.51], [6.26, 6.05, 30.52], [6.09, 6.28, 27.38], [5.27, 3.28, 27.03]], "largest_force_eV_per_A": 0.079}, "notes_on_the_results": {"warnings": ["ZrO₂'s bare levels, and so the dipole, are those of its partly filled plane, and may be far from a real surface's. So may the line-up, where the crystals hardly bond."]}, "run_times": ["structure search with the learned potential PET-MAD and D3 (228 atoms): 593 s on 16 vCPUs (AMD EPYC).", "r²SCAN+rVV10 potentials and edges of a bulk crystal in our DFT code, 2 runs (2 to 12 atoms): 4 to 8 s each on 16 vCPUs (AMD EPYC, Intel Xeon).", "HSE06 band edges of a bulk crystal in our DFT code, 2 runs (2 to 12 atoms): 4 to 8 s each on 16 vCPUs (AMD EPYC).", "r²SCAN+rVV10 relaxation of a slab in our DFT code, 3 runs (60 to 228 atoms): 36 to 1,572 s each on 16 vCPUs (AMD EPYC, Intel Xeon).", "r²SCAN+rVV10 single point of a slab in our DFT code, 3 runs (60 to 228 atoms): 49 to 248 s each on 16 vCPUs (AMD EPYC, Intel Xeon)."]}